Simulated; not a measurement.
{"property": "energy of slip along a plane", "host": "Cu3Pt", "host_structure": "L1₂", "slip": "slip by 1/2[1 -1 0] on (1 1 1)", "series": ["The slip by 1/2[1 -1 0] on (1 1 1) in L1₂ crystals", "Slip in L1₂ Cu3Pt"], "definition": "It's the generalised stacking-fault energy: the excess over the perfect crystal, for each unit of area, as the crystal above a plane slips on that below. Its highest value is the unstable fault energy, and isn't a dislocation's Peierls barrier. On the straight path the atoms and the cell relax only along the normal. On the free path they also relax sideways, at right angles to the vector. No atom relaxes along the vector, and the plane keeps its smallest cell, so a lower route may exist. Where the plane has unlike gaps between its layers of atoms, the curve is for one of them, which the structure shows.", "method": "r²SCAN, with plane waves and PAW, in a leaning periodic cell of 40 atoms with no vacuum, and one slip plane in its 21 Å. The learned potential PET-MAD mapped 99 shifts, up to 0.9 Å to either side of the straight path. Its lowest route gave the free path's starts. The plane waves faded out smoothly about a cutoff of 570 eV, with Gaussian smearing of 0.2 eV, and energies are taken to zero width. It was relaxed on 11×11×3 k-points, and its energy is on 16×16×4. The DFT code's search for lower electronic states ran on each final structure, on the coarser mesh, and included magnetic ones. PBEsol, RPBE and LDA repeated the highest points and the end as single points on r²SCAN's structures, at 360, 360 and 360 eV. The structures were scaled by 0.995 for PBEsol, 1.022 for RPBE and 0.985 for LDA, which brings the pure host to that functional's own volume. There is no spin–orbit coupling, and no vibration or temperature. Neighbours are listed out to 3.18 Å, or to 1.22 times the nearest one's distance if that is more.", "known_errors": "The energy of slip hasn't been checked against measurements. Cells half as long again moved six curves' tops by 0.3% on average. A search on a wider grid, with about four times the points, found no lower unbroken path for any of 20 curves drawn at random.", "geometry_r2SCAN": {"vector_in_the_printed_cells_ang": [-1.302, 2.256, 0.0], "its_length_ang": 2.605, "gap_between_the_atomic_planes_ang": 2.127}, "straight_path": {"highest_energy_mJ_per_m2": {"r2SCAN": 622, "PBEsol": 649, "RPBE": 532, "LDA": 675}, "agreement": "The methods agree on the sign. They span 143, or 23% of their mean size.", "its_share_of_the_vector": 0.5, "steepest_slope_r2SCAN_GPa": 7.51, "curve_r2SCAN": {"share_of_the_vector": [0.1, 0.2, 0.3, 0.4, 0.5, 0.6, 0.7, 0.8, 0.9, 1.0], "energy_mJ_per_m2": [72.9, 246, 432, 567, 622, 592, 483, 320, 160, 89.9], "restoring_stress_GPa": [5.27, 7.51, 6.52, 3.79, 0.54, -2.68, -5.41, -6.7, -4.98, 0.0], "expansion_along_the_normal_ang": [0.02, 0.07, 0.12, 0.16, 0.18, 0.17, 0.13, 0.08, 0.03, 0.01], "shortest_distance_across_the_plane_ang": ["Cu–Cu 2.48", "Cu–Cu 2.43", "Cu–Cu 2.41", "Cu–Cu 2.41", "Cu–Cu 2.41", "Cu–Cu 2.41", "Cu–Cu 2.41", "Cu–Cu 2.43", "Cu–Cu 2.48", "Cu–Cu 2.57"]}, "at_the_highest_point_r2SCAN": {"on_the_coarser_mesh_mJ_per_m2": 620, "nearest_inequivalent_atoms": [{"element": "Cu", "height_ang": -1.19, "neighbours_ang": "1 Cu at 2.407, 4 Cu at 2.606, 2 Pt at 2.605, 1 Cu at 2.612, 1 Cu at 2.618, 1 Pt at 2.636, 1 Pt at 3.001, 1 Cu at 3.017", "bader_charge_e": 0.2}, {"element": "Pt", "height_ang": -1.17, "neighbours_ang": "1 Cu at 2.464, 6 Cu at 2.606, 1 Cu at 2.629, 2 Cu at 2.635, 1 Pt at 2.986, 1 Cu at 3.001", "bader_charge_e": -0.64}, {"element": "Pt", "height_ang": 1.05, "neighbours_ang": "1 Cu at 2.464, 6 Cu at 2.606, 1 Cu at 2.629, 2 Cu at 2.635, 1 Pt at 2.986, 1 Cu at 3.001", "bader_charge_e": -0.64}, {"element": "Cu", "height_ang": 1.07, "neighbours_ang": "1 Cu at 2.407, 4 Cu at 2.606, 2 Pt at 2.605, 1 Cu at 2.612, 1 Cu at 2.618, 1 Pt at 2.636, 1 Pt at 3.001, 1 Cu at 3.017", "bader_charge_e": 0.2}, {"element": "Cu", "height_ang": 1.09, "neighbours_ang": "1 Cu at 2.407, 1 Cu at 2.596, 3 Cu at 2.604, 2 Pt at 2.605, 2 Cu at 2.606, 1 Pt at 2.620, 1 Cu at 3.046, 1 Cu at 3.107", "bader_charge_e": 0.2}, {"element": "Cu", "height_ang": 1.17, "neighbours_ang": "1 Pt at 2.464, 2 Cu at 2.537, 1 Pt at 2.555, 4 Cu at 2.607, 2 Pt at 2.608, 1 Cu at 3.107, 1 Cu at 3.169", "bader_charge_e": 0.23}], "cell_ang": [[5.21, 0.0, 0.0], [2.605, 4.512, 0.0], [-0.651, -1.88, 21.447]], "atoms_ang": ["Cu 3.907 3.760 1.048", "Cu 5.210 1.504 1.049", "Cu 6.512 3.760 1.048", "Pt 2.605 1.504 1.050", "Cu 3.907 0.752 3.176", "Cu 2.605 3.008 3.176", "Cu 1.302 0.752 3.175", "Pt 5.210 3.008 3.175", "Cu 6.512 2.256 5.296", "Cu 2.605 0.000 5.299", "Cu 3.907 2.256 5.299", "Pt 5.210 0.000 5.308", "Cu 3.907 3.760 7.439", "Cu 5.210 1.504 7.431", "Cu 6.512 3.760 7.433", "Pt 2.605 1.504 7.410", "Cu 3.907 0.752 9.475", "Cu 2.605 3.008 9.555", "Cu 1.302 0.752 9.574", "Pt 5.210 3.008 9.595", "Cu 5.861 3.384 11.942", "Cu 1.954 1.128 11.862", "Cu 3.256 3.384 11.842", "Pt 4.558 1.128 11.822", "Cu 0.651 0.376 13.978", "Cu 4.558 2.632 13.986", "Cu 3.256 0.376 13.984", "Pt 1.954 2.632 14.007", "Cu 3.256 1.880 16.120", "Cu 4.558 -0.376 16.118", "Cu 5.861 1.880 16.118", "Pt 1.954 -0.376 16.109", "Cu 3.256 -1.128 18.241", "Cu 1.954 1.128 18.240", "Cu 0.651 -1.128 18.242", "Pt 4.558 1.128 18.241", "Cu 0.651 0.376 20.369", "Cu 4.558 2.632 20.368", "Cu 3.256 0.376 20.369", "Pt 1.954 2.632 20.367"]}}, "free_path": {"highest_energy_mJ_per_m2": {"r2SCAN": 321, "PBEsol": 313, "RPBE": 258, "LDA": 334}, "agreement": "The methods agree on the sign. They span 76, or 25% of their mean size.", "its_share_of_the_vector": 0.72, "curve_r2SCAN": {"share_of_the_vector": [0.1, 0.2, 0.3, 0.4, 0.5, 0.6, 0.7, 0.72, 0.8, 0.9, 1.0], "energy_mJ_per_m2": [65.0, 167, 198, 160, 148, 236, 317, 321, 280, 151, 72.2], "restoring_stress_GPa": [4.22, 3.02, -0.41, -1.74, 1.52, 4.31, 1.24, 0.2, -3.73, -5.12, 0.0], "expansion_along_the_normal_ang": [0.02, 0.04, 0.05, 0.04, 0.02, 0.04, 0.07, 0.07, 0.06, 0.03, 0.01], "move_to_the_side_ang": [-0.07, -0.24, -0.44, -0.62, -0.7, -0.59, -0.36, -0.31, -0.12, 0.08, 0.15], "shortest_distance_across_the_plane_ang": ["Cu–Cu 2.51", "Cu–Cu 2.51", "Cu–Cu 2.53", "Cu–Cu 2.53", "Cu–Cu 2.57", "Cu–Cu 2.50", "Cu–Cu 2.50", "Cu–Cu 2.50", "Cu–Cu 2.47", "Cu–Cu 2.48", "Cu–Cu 2.57"]}, "at_the_highest_point_r2SCAN": {"on_the_coarser_mesh_mJ_per_m2": 318, "nearest_inequivalent_atoms": [{"element": "Cu", "height_ang": -3.21, "neighbours_ang": "1 Pt at 2.583, 1 Cu at 2.595, 2 Pt at 2.600, 1 Cu at 2.600, 2 Cu at 2.605, 1 Pt at 2.609, 3 Cu at 2.613, 1 Cu at 2.629", "bader_charge_e": 0.23}, {"element": "Pt", "height_ang": -3.21, "neighbours_ang": "1 Cu at 2.594, 6 Cu at 2.603, 2 Cu at 2.609, 1 Cu at 2.615, 1 Cu at 2.625, 1 Cu at 2.639", "bader_charge_e": -0.68}, {"element": "Pt", "height_ang": -1.12, "neighbours_ang": "1 Cu at 2.558, 1 Cu at 2.578, 3 Cu at 2.585, 1 Cu at 2.595, 2 Cu at 2.606, 1 Cu at 2.616, 1 Cu at 2.632, 1 Pt at 2.653, 1 Cu at 3.110", "bader_charge_e": -0.62}, {"element": "Cu", "height_ang": -1.09, "neighbours_ang": "1 Pt at 2.558, 1 Cu at 2.578, 1 Pt at 2.578, 1 Cu at 2.591, 1 Pt at 2.594, 1 Cu at 2.600, 2 Cu at 2.605, 2 Cu at 2.617, 1 Pt at 2.632, 1 Cu at 3.089", "bader_charge_e": 0.23}, {"element": "Cu", "height_ang": -1.06, "neighbours_ang": "1 Cu at 2.497, 1 Cu at 2.543, 1 Cu at 2.575, 1 Pt at 2.595, 2 Cu at 2.605, 1 Pt at 2.616, 1 Pt at 2.625, 2 Cu at 2.630, 1 Cu at 2.635, 1 Cu at 3.089", "bader_charge_e": 0.2}, {"element": "Cu", "height_ang": -1.06, "neighbours_ang": "1 Cu at 2.498, 1 Cu at 2.520, 1 Cu at 2.575, 1 Cu at 2.591, 2 Pt at 2.606, 2 Cu at 2.614, 1 Cu at 2.618, 1 Cu at 2.635, 1 Pt at 2.639, 1 Pt at 3.110", "bader_charge_e": 0.19}], "cell_ang": [[5.21, 0.0, 0.0], [2.605, 4.512, 0.0], [-0.667, -1.227, 21.336]], "atoms_ang": ["Cu 3.907 3.760 1.035", "Cu 5.209 1.504 1.035", "Cu 6.511 3.759 1.035", "Pt 2.605 1.504 1.035", "Cu 3.906 0.751 3.162", "Cu 2.604 3.007 3.161", "Cu 1.302 0.752 3.159", "Pt 5.209 3.007 3.164", "Cu 6.508 2.254 5.287", "Cu 2.601 -0.002 5.287", "Cu 3.901 2.252 5.288", "Pt 5.208 -0.001 5.287", "Cu 3.893 3.751 7.413", "Cu 5.195 1.496 7.410", "Cu 6.507 3.757 7.404", "Pt 2.587 1.493 7.417", "Cu 3.874 0.733 9.536", "Cu 2.589 2.999 9.567", "Cu 1.256 0.725 9.562", "Pt 5.204 3.005 9.509", "Cu 3.272 -0.457 11.743", "Cu 1.953 1.789 11.712", "Cu 0.681 -0.449 11.716", "Pt 4.547 1.783 11.770", "Cu 0.649 1.036 13.866", "Cu 4.556 3.292 13.869", "Cu 3.243 1.030 13.874", "Pt 1.955 3.294 13.862", "Cu 3.243 2.534 15.992", "Cu 4.546 0.278 15.991", "Cu 5.850 2.535 15.991", "Pt 1.939 0.277 15.992", "Cu 3.240 -0.475 18.117", "Cu 1.938 1.780 18.118", "Cu 0.635 -0.476 18.120", "Pt 4.542 1.780 18.115", "Cu 0.634 1.028 20.244", "Cu 4.542 3.284 20.244", "Cu 3.240 1.028 20.244", "Pt 1.936 3.283 20.244"]}}, "energy_at_the_straight_path's_end_mJ_per_m2": {"r2SCAN": 89.9, "PBEsol": 76.5, "RPBE": 62.5, "LDA": 86.8}, "perfect_crystal_r2SCAN": {"space_group": "Pm-3m (221)", "unstrained_cell_to_which_the_indices_refer": {"a_ang": 3.684, "b_ang": 3.684, "c_ang": 3.684, "alpha": 90.0, "beta": 90.0, "gamma": 90.0}, "bulk_modulus_at_fixed_shape_and_sites_GPa": 189, "atoms": [{"element": "Cu", "neighbours_ang": "8 Cu at 2.605, 4 Pt at 2.605", "bader_charge_e": 0.23}, {"element": "Pt", "neighbours_ang": "12 Cu at 2.605", "bader_charge_e": -0.68}]}, "run_times": ["r²SCAN relaxation of the perfect crystal, in the DFT code (4 atoms): 32 s on 8 vCPUs (AMD EPYC).", "a search of paths of slip on the learned potential PET-MAD (24 atoms): 47 s on 16 vCPUs (AMD EPYC).", "r²SCAN single points of the perfect crystal, in the DFT code (40 atoms): 1,556 s on 8 vCPUs (AMD EPYC 9755).", "r²SCAN relaxations and single points along a slip, in the DFT code, 19 runs (40 atoms): 63 to 110 s each on one H100.", "r²SCAN relaxations and single points along a slip, in the DFT code, 3 runs (40 atoms): 1,534 to 2,874 s each on 16 vCPUs (AMD EPYC 9755, Intel Xeon 6975P-C).", "PBEsol search for the perfect crystal's volume, in the DFT code (4 atoms): 16 s on 8 vCPUs (Intel Xeon).", "PBEsol single points on r²SCAN's structures, in the DFT code (40 atoms): 1,972 s on 16 vCPUs (AMD EPYC 9755).", "RPBE search for the perfect crystal's volume, in the DFT code (4 atoms): 22 s on 8 vCPUs (Intel Xeon).", "RPBE single points on r²SCAN's structures, in the DFT code (40 atoms): 2,690 s on 16 vCPUs (AMD EPYC 9755).", "LDA search for the perfect crystal's volume, in the DFT code (4 atoms): 14 s on 8 vCPUs (Intel Xeon).", "LDA single points on r²SCAN's structures, in the DFT code (40 atoms): 54 s on one H100."]}